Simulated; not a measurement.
{"series": "Single impacts of Ar on graphite(0001), at 60° from the normal, aimed at point 2 of an evenly scattered sequence", "what_changes": "the impact's energy", "about": "These values are gathered from the members' own records, and the series may have further members that aren't given here. A pair of members is compared in the methods that have both. The methods disagree on it if two put it in opposite orders, each by more than any stated margin, and it's otherwise too close to tell if one is within that margin. Signs are counted likewise. A percentage is null where the mean size is within the margin. Agreement between methods doesn't show that they're right.", "quantities": [{"quantity": "the share of its energy that the projectile takes away, in %", "methods_and_checks": ["Each value is from one trajectory of a neutral atom into a slab at rest, by Born–Oppenheimer dynamics in VASP in the functional that is named. In r²SCAN this method passed our check against measured scattering and trapping of noble gases on graphite, which doesn't test damage or sputtering. The periodic cells are small, which can change what leaves and the damage. Such cells were tested against much larger ones with Ar, on a learned potential. Where either cell lost an atom off its top, both lost as many in about 70%. The counts of broken bonds differed by 28% of their mean. Bonds are judged by distance."], "members": [{"member": "5 eV", "note": "In r²SCAN: The Ar is reflected, and keeps 3.79 eV (75.8% of its energy). Nothing else leaves within 244 fs. No bond is left broken or new. Its own record lists a doubt.", "r²SCAN": 75.8, "PBEsol": 76.7}, {"member": "14 eV", "note": "In r²SCAN: The Ar is reflected, and keeps 9.43 eV (67.3% of its energy). Nothing else leaves within 192 fs. No bond is left broken or new. Its own record lists a doubt.", "r²SCAN": 67.3}]}, {"quantity": "the projectile's greatest depth beneath the host's highest atom, in Å", "methods_and_checks": ["Each value is from one trajectory of a neutral atom into a slab at rest, by Born–Oppenheimer dynamics in VASP in the functional that is named. In r²SCAN this method passed our check against measured scattering and trapping of noble gases on graphite, which doesn't test damage or sputtering."], "members": [{"member": "5 eV", "note": "Its own record lists a doubt.", "r²SCAN": -2.26, "PBEsol": -2.22}, {"member": "14 eV", "note": "Its own record lists a doubt.", "r²SCAN": -1.91}]}, {"quantity": "the greatest kinetic energy of any of the slab's atoms, in eV", "methods_and_checks": ["Each value is from one trajectory of a neutral atom into a slab at rest, by Born–Oppenheimer dynamics in VASP in the functional that is named. In r²SCAN this method passed our check against measured scattering and trapping of noble gases on graphite, which doesn't test damage or sputtering."], "members": [{"member": "5 eV", "note": "Its own record lists a doubt.", "r²SCAN": 0.25, "PBEsol": 0.24}, {"member": "14 eV", "note": "Its own record lists a doubt.", "r²SCAN": 0.74}]}, {"quantity": "the potential energy at the step with the greatest force on the projectile, in eV", "methods_and_checks": ["Single points in VASP on structures from one r²SCAN trajectory for each member, counted from the slab at rest and the projectile far away. All the methods share those structures, and what an impact leaves is partly chance, so their agreement doesn't make a jump between members a trend. No such energy has been checked against a measurement."], "members": [{"member": "5 eV", "note": "Its own record lists a doubt.", "r²SCAN": 0.94, "r²SCAN+rVV10": 0.85, "PBEsol": 0.88, "RPBE": 1.12}, {"member": "14 eV", "note": "Its own record lists a doubt.", "r²SCAN": 2.52, "r²SCAN+rVV10": 2.38, "PBEsol": 2.29, "RPBE": 2.81}], "agreement": {"margin": 0.2, "all methods": {"on_each_member's_sign": {"agree": 2, "disagree": 0}, "on_each_pair's_order": {"agree": 1, "disagree": 0}}, "r²SCAN+rVV10 against r²SCAN": {"on_each_member's_sign": {"agree": 2, "disagree": 0}, "on_each_pair's_order": {"agree": 1, "disagree": 0}, "mean_difference": -0.115, "mean_absolute_difference_as_percent_of_the_mean_size": 6.6, "mean_absolute_difference_in_changes_between_members_as_percent_of_their_mean_size": 3.2}, "PBEsol against r²SCAN": {"on_each_member's_sign": {"agree": 2, "disagree": 0}, "on_each_pair's_order": {"agree": 1, "disagree": 0}, "mean_difference": -0.145, "mean_absolute_difference_as_percent_of_the_mean_size": 8.4, "mean_absolute_difference_in_changes_between_members_as_percent_of_their_mean_size": 10.8}, "RPBE against r²SCAN": {"on_each_member's_sign": {"agree": 2, "disagree": 0}, "on_each_pair's_order": {"agree": 1, "disagree": 0}, "mean_difference": 0.235, "mean_absolute_difference_as_percent_of_the_mean_size": 13.6, "mean_absolute_difference_in_changes_between_members_as_percent_of_their_mean_size": 7.0}}}]}